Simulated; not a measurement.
{"formula": "Sr3LaCu2O8", "space_group": "Amm2", "property": "orbital make-up of the electronic states", "method": {"name": "r²SCAN, with Löwdin's projections of the states", "program": "our DFT code", "known_error": "In our tests on 61 crystals, our DFT code and VASP agreed within 0.05 eV on a centre and 1 point on a share nine times in ten, but another choice of orbitals often changes a share by 10 to 60% of itself, and typically moves a centre by 0.1 eV, or by 0.3 for an early metal's d and 0.7 for a metal's p."}, "notes": ["Our DFT code projects the states on free atoms' orbitals, made orthogonal by Löwdin's method, and our own script averages over energy, so counts and shares are approximate.", "A shell's centre is the mean energy of the middle 80% of its filled states, over all its element's atoms, and its marks are the means around their 10% and 90% points. Its count includes its share of the bonds, so a formally empty shell has one too.", "What a shell has below the lowest energy that is counted, as in the 2s bands of N, O and F, is left out, so its count can be short.", "Energies are from the Fermi level, and states are counted down to −12 eV. A shell may have gaps between its marks, so its centre is a mean and needn't be a level. Weight in a distant band can pull a mark far out, and the centre too.", "Densities of states are of both spins, and are converged to about 5%, except beside narrow peaks and in dips. Those at the Fermi level are averaged over about 0.1 eV, so beside a steep edge they take in its tail.", "The rest of the states lies in shells that aren't named, such as most elements' outer s, or in no orbital, as between the atoms. Most metals' empty p shells aren't projected on, so their neighbours' counts and shares take in part of that weight.", "The empty d shell of Sr is projected on for the shares, and not for the counts.", "The d shells of Sr and La are wide enough to take in part of the neighbours' states, so their weight in the filled states and at the Fermi level can be too high.", "The f shell of La is empty in the free atom, so its count is mixed in from other states, and its weight in the filled states and at the Fermi level depends much on the projection."], "caution": "The crystal's structure or ground state is in some doubt; see the notes after the results.", "values": {"filled_shells": {"La 5d": {"electrons_per_atom": 1.2, "centre_eV": -2.8, "lower_mark_eV": -5.0, "upper_mark_eV": -1.5}, "La 4f": {"electrons_per_atom": 0.2, "centre_eV": -2.03, "lower_mark_eV": -4.5, "upper_mark_eV": -1.0}, "Cu 3d": {"electrons_per_atom": 8.9, "centre_eV": -3.8, "lower_mark_eV": -5.3, "upper_mark_eV": -1.4}, "O 2p": {"electrons_per_atom": 5.1, "centre_eV": -2.41, "lower_mark_eV": -5.1, "upper_mark_eV": -1.0}}, "states_at_the_fermi_level_per_eV_per_atom": 0.17, "mean_states_per_eV_per_atom_in_ranges_from_the_fermi_level": {"−1.5 to 0 eV": 0.71, "−0.3 to 0 eV": 0.16, "0 to 0.3 eV": 0.2, "0 to 1.5 eV": 0.22}, "shares_at_the_fermi_level_percent": {"O 2p": 59, "Cu 3d": 33, "Sr 4d": 1, "La 5d": 1, "the rest": 5}, "states_at_the_fermi_level_per_eV_per_atom_of_its_element": {"Sr 4d": 0.012, "La 5d": 0.018, "La 4f": 0.007, "Cu 3d": 0.4, "O 2p": 0.18}}, "structure": {"cell": {"a": 5.446, "b": 5.45, "c": 12.276}, "sites": [["Sr", "2a", 0, 0, 0], ["Sr", "2a", 0, 0, 0.2795], ["Sr", "2b", 0.5, 0, 0.4963], ["La", "2b", 0.5, 0, 0.7763], ["Cu", "2a", 0, 0, 0.637], ["Cu", "2b", 0.5, 0, 0.1363], ["O", "2a", 0, 0, 0.4804], ["O", "2a", 0, 0, 0.7971], ["O", "2b", 0.5, 0, 0.296], ["O", "2b", 0.5, 0, 0.9719], ["O", "8f", 0.2543, 0.2465, 0.6405]], "relaxed_in": "r²SCAN", "starting_structure": "a guess, made by putting other elements into another crystal's structure, and relaxing or resizing it with learned potentials"}, "ground_state": {"method": "r²SCAN", "program": "our DFT code", "energy_above_hull_meV_per_atom": 11, "magnetic_order": "none"}, "notes_on_the_results": {"notes": ["Within 1.5 eV of the Fermi level the density of states, per eV and atom and averaged over about 0.1 eV, is highest (1.72) at the lower end of that range. Within 1.5 eV of the Fermi level it is lowest (0.078) at the upper end of that range.", "The remaining notes are on the crystal's structure and ground state.", "By the formula's charges, there are holes on its Cu or its anions, which r²SCAN may spread too far. So the real crystal may have moments or a gap, as most other salts with such holes do in our calculations."]}, "run_times": {"this_property": ["Our DFT code, r²SCAN single point with density of states, 2 runs (14 atoms, 7×7×7 k-mesh, 2,028-point k-mesh for the density of states): 63 s each on 16 vCPUs (AMD EPYC).", "Of these, the runs added for the analysis of the shells (methods run: r²SCAN) used 17 vCPU-minutes.", "Of these, the runs added for the analysis of the Fermi level (methods run: r²SCAN) used 17 vCPU-minutes.", "A calculation may also rest on runs that weren't added for it."]}}